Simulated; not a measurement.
{"material": "Cmcm TiSi₂(021) on Pnma GeSe(100)", "family": "metals on semiconductors and insulators", "design": {"substrate": "GeSe", "film": "TiSi2 Cmcm", "fit": 1}, "method": "One abrupt interface between two stoichiometric slabs in vacuum, at 0 K, with the film strained to the substrate. Each crystal was relaxed beforehand in r²SCAN+rVV10 in VASP. The learned potential PET-MAD ranked its faces and endings, and with D3 chose the arrangement, and but for a ferromagnet set the film's thinning and inner displacements and each slab's far face, which DFT holds as they are. r²SCAN+rVV10 in our DFT code (PAW, 480 eV, dipole correction) relaxed up to 6 Å on each side of the interface, and the same atoms of each slab alone, for up to three pairs of endings. The values are those of the pair with the highest work of separation less what its two cuts cost in the potential. Band edges are those of the unstrained bulk crystals in HSE06, plus any spin–orbit shift from r²SCAN in VASP, lined up by the atoms' potentials in each slab's middle, and followed to the interface along any field there.", "check_against_measurements": {"summary": "The barriers were compared with published measurements on 249 pairs, whatever face was measured and with a pair's two barriers related by its measured gap, and were 0.45 eV off for electrons and 0.53 for holes (root mean square), with the largest misses on wide gaps. Their differences between two substrates under one metal beat predicting none, though for electrons only narrowly without the gaps of over 5 eV, but those between two metals on one substrate didn't: they were 0.44 eV off against 0.38, though 70% of those measured at 0.2 eV or more had the right sign. The works were compared with those of 62 pairs, mostly from liquid drops on ceramics or glass and then raised by 28% (the median by which the solid metals' calculated surface energies exceed their liquids' measured surface tensions), and were 0.76 J/m² too high on average, most of all on nitrides, SiC and diamond, and their differences were worse than predicting none (1.04 against 0.54 J/m²). The dipole is unchecked. Where two metals' barriers were calculated to differ by 0.65 eV or more, the measured difference was typically a third of that, so a ranking of metals is the calculation's, and may not hold in real contacts. The 25 electron barriers that were calculated at 0.6 eV or less, with 1.5 eV or more for holes, were 0.5 eV too low on average. About a fifth of the library was added after this comparison: most of its magnets, ordered alloys and semimetals, every crystal of over 24 atoms, and those with Pr, Nd or a noble gas. Eleven electron barriers with those metals, seven of them Cr's, were then 0.77 eV off, or 0.43 without Cr on BN, which was 2.2 eV too low. Three more were stopped unfinished.", "properties": {"electron barrier": {"bar": "missed, with an error in a change of substrate of 0.63 eV, against a bar of 0.40 and 1.31 for predicting no change", "least_change_taken_as_resolved": "0.65 eV"}, "hole barrier": {"bar": "missed, with an error in a change of substrate of 0.80 eV, against a bar of 0.40 and 1.71 for predicting no change", "least_change_taken_as_resolved": "0.8 eV"}}, "failed": {"a barrier's change between two metals on one substrate": "an error of 0.44 eV, against a bar of 0.40 and 0.38 for predicting no change", "work of separation": "an error in a change of 1.04 J/m², against a bar of 0.45 and 0.54 for predicting no change"}}, "known_limit": "Against measurements of liquid metals on crystals with a gap, this method's works of separation did worse than predicting no change. They are those of ideal, clean faces, and can be many times the measured ones, above all on diamond, SiC and nitrides.", "warnings": ["Nothing tests whether the two crystals would react, or whether this interface could be grown. Other faces, endings or oxygen contents can give very different values."], "caution": "Some of these results are doubtful; see the notes after them.", "substrate": {"formula": "GeSe", "space_group": "Pnma", "lattice_lengths_A": [10.904, 3.785, 4.571], "face": "(100)", "cells_in_the_ending": 1, "outer_planes_before_relaxing": "GeSe, GeSe at 2.6 Å", "hse06_gap_eV": 1.33, "spin_orbit_coupling_included": true, "bare_ionisation_energy_eV": 4.96, "bare_electron_affinity_eV": 3.63}, "film": {"formula": "TiSi2", "space_group": "Cmcm", "lattice_lengths_A": [3.522, 13.501, 3.563], "face": "(021)", "cells_in_the_ending": 1, "outer_planes_before_relaxing": "Si, Si at 0.4 Å, Ti₂ at 1.2 Å, Si at 1.9 Å", "bare_work_function_eV": 4.83}, "fit": "4 cells of TiSi₂(021) on 6 of GeSe(100), with [11-2] along [010], in 103.8 Å² and 216 atoms; the film is strained by +1.4% and −4.8% in the plane and +0.4% along its normal", "values": {"electron_barrier_eV": 0.74, "hole_barrier_eV": 0.59, "work_of_separation_J_per_m2": 0.75, "shortest_distance_across_A": 2.35, "interface_dipole_eV": 0.46}, "standard_errors": {}, "definitions": {"electron_barrier_eV": "The substrate's conduction edge less the Fermi level.", "hole_barrier_eV": "The Fermi level less the substrate's valence edge.", "work_of_separation_J_per_m2": "The energy to part the interface into two relaxed slabs, with the film still strained.", "shortest_distance_across_A": "The shortest distance between an atom of the substrate and one of the film.", "interface_dipole_eV": "How far joining raises the film's levels against the substrate's, from where a common vacuum level puts them."}, "search": ["the learned potential PET-MAD, with D3's dispersion, relaxed 32 placings, and has a work of separation of 0.90 J/m² for this one", "GeSe ends, before relaxing and in one cell of its face, in GeSe, GeSe at 2.6 Å", "TiSi₂ ends, before relaxing and in one cell of its face, in Si, Si at 0.4 Å, Ti₂ at 1.2 Å, Si at 1.9 Å"], "other_endings": [], "bonding": "shortest distance across 2.35 Å (Si–Se, the film's atom first); contacts within 1.17 times their covalent radii and 0.7 Å of both atoms' shortest: Si–Se 1.9 per nm² at 2.35–2.43 Å, Si–Ge 5.8 per nm² at 2.38–2.68 Å, Ti–Se 1.0 per nm² at 2.67 Å, Ti–Ge 1.0 per nm² at 2.82 Å", "structure": {"cell_A": [[-7.571, 0.0, 0.0], [-3.785, -13.713, 0.0], [0.0, 0.0, 51.84]], "symbols": "Ge Se Se Ge Ge Se Se Ge Ge Se Se Ge Ge Se Se Ge Ge Se Se Ge Ge Se Se Ge Ge Se Se Ge Ge Se Se Ge Ge Se Se Ge Ge Se Se Ge Ge Se Se Ge Ge Se Se Ge Ge Se Se Ge Ge Se Se Ge Ge Se Se Ge Ge Se Se Ge Ge Se Se Ge Ge Se Se Ge Ge Se Se Ge Ge Se Se Ge Ge Se Se Ge Ge Se Se Ge Ge Se Se Ge Ge Se Se Ge Ge Se Se Ge Ge Se Se Ge Ge Se Se Ge Ge Se Se Ge Ge Se Se Ge Ge Se Se Ge Si Si Ti Ti Si Si Si Si Ti Ti Si Si Si Si Ti Ti Si Si Si Si Ti Ti Si Si Si Si Ti Ti Si Si Si Si Ti Ti Si Si Si Si Ti Ti Si Si Si Si Ti Ti Si Si Si Si Ti Ti Si Si Si Si Ti Ti Si Si Si Si Ti Ti Si Si Si Si Ti Ti Si Si Si Si Ti Ti Si Si Si Si Ti Ti Si Si Si Si Ti Ti Si Si Si Si Ti Ti Si Si", "substrate_atoms": 120, "positions_from_the_learned_potential_A": [[-4.74, -6.32, 6.54], [-6.63, -4.61, 6.75], [-4.73, -6.88, 9.01], [-6.63, -8.59, 9.22], [-4.73, -5.1, 12.05], [-6.62, -6.81, 12.32], [-4.73, -9.09, 14.55], [-6.62, -7.39, 14.82], [-4.73, -6.33, 17.5], [-6.62, -4.62, 17.77], [-4.73, -6.91, 20.0], [-6.62, -8.61, 20.27], [-4.73, -5.1, 22.96], [-6.62, -6.81, 23.22], [-4.73, -9.09, 25.45], [-6.62, -7.39, 25.72], [-4.78, -6.19, 28.51], [-6.6, -4.47, 28.64], [-4.66, -6.56, 31.08], [-6.6, -8.1, 31.61], [-4.74, -1.75, 6.54], [-6.63, -0.03, 6.75], [-4.73, -2.31, 9.01], [-6.63, -4.02, 9.22], [-4.73, -0.53, 12.05], [-6.62, -2.23, 12.32], [-4.73, -4.52, 14.55], [-6.62, -2.82, 14.82], [-4.73, -1.75, 17.5], [-6.62, -0.05, 17.77], [-4.73, -2.34, 20.0], [-6.62, -4.04, 20.27], [-4.73, -0.53, 22.96], [-6.62, -2.23, 23.22], [-4.73, -4.52, 25.45], [-6.62, -2.82, 25.72], [-4.81, -1.31, 28.46], [-10.49, -13.47, 28.97], [-4.83, -2.31, 31.03], [-6.72, -4.04, 31.45], [-8.52, -6.32, 6.54], [-2.84, -4.61, 6.75], [-8.52, -6.88, 9.01], [-2.84, -8.59, 9.22], [-8.52, -5.1, 12.05], [-2.84, -6.81, 12.32], [-8.52, -9.09, 14.55], [-2.84, -7.39, 14.82], [-8.52, -6.33, 17.5], [-2.84, -4.62, 17.77], [-8.52, -6.91, 20.0], [-2.84, -8.61, 20.27], [-8.52, -5.1, 22.96], [-2.84, -6.81, 23.22], [-8.52, -9.09, 25.45], [-2.84, -7.39, 25.72], [-8.43, -6.16, 28.38], [-2.86, -4.49, 28.66], [-8.49, -6.54, 30.91], [-2.76, -8.37, 31.16], [-0.95, -1.75, 6.54], [-2.84, -0.03, 6.75], [-0.95, -2.31, 9.01], [-2.84, -4.02, 9.22], [-0.95, -0.53, 12.05], [-2.84, -2.23, 12.32], [-8.52, -4.52, 14.55], [-2.84, -2.82, 14.82], [-0.95, -1.75, 17.5], [-2.84, -0.05, 17.77], [-0.95, -2.34, 20.0], [-2.84, -4.04, 20.27], [-0.95, -0.53, 22.96], [-2.84, -2.23, 23.22], [-8.52, -4.52, 25.45], [-2.84, -2.82, 25.72], [-0.98, -1.34, 28.38], [-6.66, -13.49, 28.88], [-1.02, -2.28, 30.94], [-2.9, -3.9, 31.08], [-4.74, -10.89, 6.54], [-6.63, -9.18, 6.75], [-4.73, -11.45, 9.01], [-6.63, -13.16, 9.22], [-4.73, -9.67, 12.05], [-6.62, -11.38, 12.32], [-4.73, -13.66, 14.55], [-6.62, -11.96, 14.82], [-4.73, -10.9, 17.5], [-6.62, -9.19, 17.77], [-4.73, -11.48, 20.0], [-6.62, -13.18, 20.27], [-4.73, -9.67, 22.96], [-6.62, -11.38, 23.22], [-4.73, -13.66, 25.45], [-6.62, -11.96, 25.72], [-4.77, -10.5, 27.88], [-6.6, -9.06, 28.71], [-4.54, -10.47, 32.18], [-2.31, -0.17, 32.18], [-8.52, -10.89, 6.54], [-2.84, -9.18, 6.75], [-8.52, -11.45, 9.01], [-10.41, -13.16, 9.22], [-8.52, -9.67, 12.05], [-10.41, -11.38, 12.32], [-8.52, -13.66, 14.55], [-10.41, -11.96, 14.82], [-8.52, -10.9, 17.5], [-2.84, -9.19, 17.77], [-8.52, -11.48, 20.0], [-10.41, -13.18, 20.27], [-8.52, -9.67, 22.96], [-10.41, -11.38, 23.22], [-8.52, -13.66, 25.45], [-10.41, -11.96, 25.72], [-8.47, -10.74, 28.52], [-2.81, -9.01, 28.61], [-8.56, -10.84, 31.17], [-10.4, -12.35, 32.11], [-10.86, -13.71, 45.3], [-2.66, -0.72, 44.93], [-5.08, -1.33, 44.28], [-8.03, -2.05, 43.97], [-2.9, -2.62, 43.42], [-10.58, -13.63, 42.98], [-1.38, -0.43, 42.2], [-4.19, -1.12, 41.8], [-6.6, -1.7, 41.13], [-2.07, -2.43, 40.84], [-9.22, -13.3, 40.23], [-0.74, -0.29, 39.86], [-2.86, -0.79, 39.02], [-5.73, -1.51, 38.66], [-8.14, -2.08, 38.02], [-3.61, -2.81, 37.74], [-10.74, -13.68, 37.07], [-2.23, -0.68, 36.7], [-4.36, -1.17, 35.85], [-7.26, -1.91, 35.46], [-2.19, -2.45, 34.87], [-9.82, -13.42, 34.59], [-0.89, -0.33, 34.09], [-4.19, -1.17, 33.41], [-4.24, -10.28, 45.3], [-7.39, -11.0, 44.93], [-9.81, -11.61, 44.28], [-5.19, -12.33, 43.97], [-7.64, -12.9, 43.42], [-3.95, -10.21, 42.98], [-6.11, -10.72, 42.2], [-8.92, -11.4, 41.8], [-3.76, -11.99, 41.13], [-6.8, -12.71, 40.84], [-10.16, -9.87, 40.23], [-5.47, -10.58, 39.86], [-7.59, -11.07, 39.02], [-10.47, -11.79, 38.66], [-5.3, -12.37, 38.03], [-8.33, -13.1, 37.75], [-4.13, -10.23, 37.08], [-6.99, -10.94, 36.72], [-9.13, -11.44, 35.93], [-4.45, -12.15, 35.52], [-6.92, -12.77, 35.01], [-3.23, -10.08, 34.59], [-5.84, -10.7, 34.08], [-8.54, -11.31, 33.55], [-5.19, -6.85, 45.3], [-8.33, -7.58, 44.93], [-3.19, -8.18, 44.28], [-6.13, -8.9, 43.97], [-8.58, -9.48, 43.42], [-4.9, -6.78, 42.98], [-7.06, -7.29, 42.2], [-2.3, -7.97, 41.8], [-4.71, -8.56, 41.13], [-7.74, -9.29, 40.84], [-3.54, -6.44, 40.23], [-6.42, -7.15, 39.86], [-8.54, -7.64, 39.02], [-3.85, -8.35, 38.67], [-6.26, -8.93, 38.01], [-9.29, -9.66, 37.76], [-5.08, -6.81, 37.07], [-7.96, -7.49, 36.71], [-2.55, -8.03, 35.92], [-5.41, -8.73, 35.46], [-7.9, -9.28, 34.99], [-4.18, -6.59, 34.58], [-6.68, -7.23, 34.01], [-9.72, -7.96, 33.61], [-6.13, -3.42, 45.3], [-1.71, -4.15, 44.93], [-4.13, -4.76, 44.28], [-7.08, -5.48, 43.97], [-1.96, -6.05, 43.42], [-5.85, -3.35, 42.98], [-8.0, -3.86, 42.2], [-3.25, -4.55, 41.8], [-5.66, -5.13, 41.13], [-8.69, -5.86, 40.84], [-4.49, -3.01, 40.23], [-7.36, -3.72, 39.86], [-1.91, -4.22, 39.02], [-4.79, -4.93, 38.67], [-7.2, -5.5, 38.02], [-2.67, -6.23, 37.75], [-6.01, -3.4, 37.09], [-1.3, -4.08, 36.69], [-3.43, -4.59, 35.9], [-6.36, -5.31, 35.46], [-8.83, -5.88, 34.91], [-5.11, -3.21, 34.63], [-7.56, -3.8, 33.97], [-3.12, -4.51, 33.49]], "relaxed_positions_A": [[-4.74, -6.32, 6.54], [-6.63, -4.61, 6.75], [-4.73, -6.88, 9.01], [-6.63, -8.59, 9.22], [-4.73, -5.1, 12.05], [-6.62, -6.81, 12.32], [-4.73, -9.09, 14.55], [-6.62, -7.39, 14.82], [-4.73, -6.33, 17.5], [-6.62, -4.62, 17.77], [-4.73, -6.91, 20.0], [-6.62, -8.61, 20.27], [-4.73, -5.1, 22.96], [-6.62, -6.81, 23.22], [-4.73, -9.09, 25.45], [-6.62, -7.39, 25.72], [-4.74, -6.22, 28.43], [-6.55, -4.49, 28.59], [-4.63, -6.6, 31.02], [-6.58, -8.17, 31.55], [-4.74, -1.75, 6.54], [-6.63, -0.03, 6.75], [-4.73, -2.31, 9.01], [-6.63, -4.02, 9.22], [-4.73, -0.53, 12.05], [-6.62, -2.23, 12.32], [-4.73, -4.52, 14.55], [-6.62, -2.82, 14.82], [-4.73, -1.75, 17.5], [-6.62, -0.05, 17.77], [-4.73, -2.34, 20.0], [-6.62, -4.04, 20.27], [-4.73, -0.53, 22.96], [-6.62, -2.23, 23.22], [-4.73, -4.52, 25.45], [-6.62, -2.82, 25.72], [-4.81, -1.32, 28.46], [-10.5, -13.47, 29.06], [-4.81, -2.31, 30.97], [-6.72, -4.04, 31.37], [-8.52, -6.32, 6.54], [-2.84, -4.61, 6.75], [-8.52, -6.88, 9.01], [-2.84, -8.59, 9.22], [-8.52, -5.1, 12.05], [-2.84, -6.81, 12.32], [-8.52, -9.09, 14.55], [-2.84, -7.39, 14.82], [-8.52, -6.33, 17.5], [-2.84, -4.62, 17.77], [-8.52, -6.91, 20.0], [-2.84, -8.61, 20.27], [-8.52, -5.1, 22.96], [-2.84, -6.81, 23.22], [-8.52, -9.09, 25.45], [-2.84, -7.39, 25.72], [-8.39, -6.17, 28.32], [-2.83, -4.53, 28.62], [-8.44, -6.54, 30.84], [-2.73, -8.28, 31.11], [-0.95, -1.75, 6.54], [-2.84, -0.03, 6.75], [-0.95, -2.31, 9.01], [-2.84, -4.02, 9.22], [-0.95, -0.53, 12.05], [-2.84, -2.23, 12.32], [-8.52, -4.52, 14.55], [-2.84, -2.82, 14.82], [-0.95, -1.75, 17.5], [-2.84, -0.05, 17.77], [-0.95, -2.34, 20.0], [-2.84, -4.04, 20.27], [-0.95, -0.53, 22.96], [-2.84, -2.23, 23.22], [-8.52, -4.52, 25.45], [-2.84, -2.82, 25.72], [-0.95, -1.39, 28.42], [-6.62, -13.55, 28.91], [-1.01, -2.29, 30.93], [-2.9, -3.92, 31.06], [-4.74, -10.89, 6.54], [-6.63, -9.18, 6.75], [-4.73, -11.45, 9.01], [-6.63, -13.16, 9.22], [-4.73, -9.67, 12.05], [-6.62, -11.38, 12.32], [-4.73, -13.66, 14.55], [-6.62, -11.96, 14.82], [-4.73, -10.9, 17.5], [-6.62, -9.19, 17.77], [-4.73, -11.48, 20.0], [-6.62, -13.18, 20.27], [-4.73, -9.67, 22.96], [-6.62, -11.38, 23.22], [-4.73, -13.66, 25.45], [-6.62, -11.96, 25.72], [-4.79, -10.53, 27.84], [-6.59, -9.11, 28.75], [-4.41, -10.51, 32.2], [-2.33, -0.16, 32.17], [-8.52, -10.89, 6.54], [-2.84, -9.18, 6.75], [-8.52, -11.45, 9.01], [-10.41, -13.16, 9.22], [-8.52, -9.67, 12.05], [-10.41, -11.38, 12.32], [-8.52, -13.66, 14.55], [-10.41, -11.96, 14.82], [-8.52, -10.9, 17.5], [-2.84, -9.19, 17.77], [-8.52, -11.48, 20.0], [-10.41, -13.18, 20.27], [-8.52, -9.67, 22.96], [-10.41, -11.38, 23.22], [-8.52, -13.66, 25.45], [-10.41, -11.96, 25.72], [-8.48, -10.77, 28.56], [-2.81, -9.08, 28.62], [-8.35, -11.3, 31.16], [-10.37, -12.58, 31.97], [-10.85, -13.69, 45.34], [-2.64, -0.7, 44.96], [-5.06, -1.3, 44.31], [-8.01, -2.03, 44.0], [-2.89, -2.6, 43.45], [-10.57, -13.61, 43.01], [-1.36, -0.41, 42.23], [-4.18, -1.1, 41.83], [-6.59, -1.68, 41.16], [-2.05, -2.41, 40.87], [-9.2, -13.28, 40.26], [-0.72, -0.27, 39.9], [-2.85, -0.76, 39.06], [-5.74, -1.49, 38.66], [-8.16, -2.06, 38.05], [-3.61, -2.8, 37.75], [-10.76, -13.68, 37.1], [-2.25, -0.66, 36.73], [-4.38, -1.17, 35.86], [-7.3, -1.91, 35.41], [-2.22, -2.42, 34.9], [-9.84, -13.43, 34.6], [-0.9, -0.32, 34.07], [-4.19, -1.13, 33.43], [-4.23, -10.26, 45.34], [-7.37, -10.98, 44.96], [-9.8, -11.59, 44.31], [-5.17, -12.31, 44.0], [-7.62, -12.88, 43.45], [-3.94, -10.18, 43.01], [-6.1, -10.7, 42.23], [-8.91, -11.38, 41.83], [-3.75, -11.96, 41.16], [-6.79, -12.69, 40.87], [-10.15, -9.85, 40.26], [-5.46, -10.55, 39.9], [-7.58, -11.05, 39.06], [-10.47, -11.76, 38.66], [-5.33, -12.34, 38.05], [-8.33, -13.08, 37.75], [-4.15, -10.23, 37.1], [-7.02, -10.92, 36.74], [-9.16, -11.44, 35.93], [-4.48, -12.14, 35.49], [-6.97, -12.76, 35.02], [-3.27, -10.09, 34.58], [-5.86, -10.72, 34.03], [-8.65, -11.31, 33.57], [-5.17, -6.83, 45.34], [-8.32, -7.55, 44.96], [-3.17, -8.16, 44.31], [-6.12, -8.88, 44.0], [-8.57, -9.45, 43.45], [-4.89, -6.76, 43.01], [-7.04, -7.27, 42.23], [-2.29, -7.95, 41.83], [-4.7, -8.54, 41.16], [-7.73, -9.26, 40.87], [-3.53, -6.42, 40.26], [-6.4, -7.13, 39.9], [-8.52, -7.62, 39.06], [-3.86, -8.33, 38.66], [-6.28, -8.91, 38.03], [-9.29, -9.65, 37.76], [-5.1, -6.8, 37.07], [-7.97, -7.48, 36.72], [-2.56, -8.02, 35.92], [-5.44, -8.72, 35.38], [-7.93, -9.29, 34.97], [-4.2, -6.59, 34.57], [-6.71, -7.22, 33.95], [-9.73, -7.95, 33.6], [-6.12, -3.4, 45.34], [-1.7, -4.13, 44.96], [-4.12, -4.73, 44.31], [-7.07, -5.45, 44.0], [-1.95, -6.03, 43.45], [-5.83, -3.33, 43.01], [-7.99, -3.84, 42.23], [-3.23, -4.52, 41.83], [-5.64, -5.11, 41.16], [-8.68, -5.84, 40.87], [-4.47, -2.99, 40.26], [-7.35, -3.7, 39.9], [-1.9, -4.19, 39.06], [-4.8, -4.91, 38.66], [-7.22, -5.48, 38.04], [-2.66, -6.22, 37.75], [-6.04, -3.4, 37.09], [-1.32, -4.06, 36.71], [-3.46, -4.59, 35.9], [-6.39, -5.31, 35.39], [-8.87, -5.87, 34.93], [-5.14, -3.21, 34.63], [-7.58, -3.81, 33.93], [-3.12, -4.5, 33.53]], "largest_force_eV_per_A": 0.065}, "notes_on_the_results": {"warnings": ["The interface has rearranged, moving an atom of Se in GeSe by 1.6 Å. The work includes that, and another search could end elsewhere."]}, "run_times": ["structure search with the learned potential PET-MAD and D3 (216 atoms): 381 s on 16 vCPUs (AMD EPYC).", "r²SCAN+rVV10 potentials and edges of a bulk crystal in our DFT code (8 atoms): 7 s on 16 vCPUs (AMD EPYC).", "HSE06 band edges of a bulk crystal in our DFT code (8 atoms): 10 s on 16 vCPUs (AMD EPYC).", "r²SCAN+rVV10 relaxation of a slab in our DFT code, 3 runs (96 to 216 atoms): 52 to 622 s each on 16 vCPUs (AMD EPYC, Intel Xeon).", "r²SCAN+rVV10 single point of a slab in our DFT code (216 atoms): 419 s on 60 vCPUs (AMD EPYC).", "r²SCAN+rVV10 single point of a slab in our DFT code, 2 runs (96 to 120 atoms): 111 to 167 s each on 16 vCPUs (AMD EPYC, Intel Xeon)."]}